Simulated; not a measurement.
{"property": "how strain changes a point defect's energies", "host": "bixbyite Sc2O3", "formula": "Sc2O3", "defect": "Al on a site of Sc paired with a vacancy of Sc", "symbol": "Al_Sc–v_Sc", "method": "Plane-wave PAW DFT, in a supercell of 160 sites with one k-point away from Γ, Gaussian smearing of 0.01 eV and no symmetry, at 0 K and without vibrations, dispersion or spin–orbit coupling. Each charge starts from its own lowest site, structure and spin, which a search of many sites, rebonded shapes and random moves had found in r²SCAN and HSE06, without strain and with an older build. HSE06 relaxed the atoms to 0.005 eV/Å without strain, and to 0.01 at each strain of the series. DD-r²SCAN and r²SCAN each moved the atoms again, without strain. Each method has its own lattice and elastic constants, and its cutoff's middle is 510 eV in HSE06, 570 eV in DD-r²SCAN and 570 eV in r²SCAN. DD-r²SCAN is a dielectric-dependent global hybrid on r²SCAN, whose 23.5% of exact exchange is the inverse of r²SCAN's optical permittivity. Each relaxed cell was searched for lower electronic states, with an open shell's net spin held. A strained one starts from the unstrained structure and magnetic order, so another form may come lower under strain. Dipoles come from the stress less the perfect supercell's, averaged over the defect's own symmetry. Charged formation energies have Kumagai and Oba's correction, with r²SCAN's static permittivity and its slope in the strain. Their dipoles take the band edge's own slope, in place of the program's estimated offset.", "known_error": "Against measurements, and as a share of their mean size, HSE06 missed the volumes of 12 dopants in Si, Ge, GaAs and diamond by 20% on average, the pressure shifts of 16 levels in Si, Ge, GaAs and InP by 19%, and the traceless dipoles of 6 defects in Si and diamond by 26%, with every clear sign right. Most of those levels' shifts are largely the band's own. No other host was checked, and so no oxide or nitride.", "definitions": "Strain and stress are positive in tension. The conventional cell's a lies along x and its b in the plane of x and y, and tensors are listed as xx, yy, zz, yz, xz and xy. The elastic dipole is minus the formation energy's slope in the strain, with the atoms' chemical potentials fixed. The relaxation volume is that energy's slope in the pressure, where 1 Å³ is 6.24 meV/GPa. It's the crystal's change of volume at a fixed number of sites. An atom's listed neighbours are only its nearest, and may leave out bonds that are over about a tenth longer. So these volumes and the series leave out the new site that a vacancy's atom may take elsewhere, which its formation volume and enthalpy would include. A charged defect's values depend on where its electrons go, and have the Fermi level tied to the valence band's top unless they name the conduction band. Where a strain splits either edge, dipoles and slopes take its mean, while the series takes the highest valence state and the lowest conduction one. Under biaxial strain the crystal is a film on the named plane with a free face, and under uniaxial stress a bar along the named direction with free sides, both by linear elasticity. Slopes are for the printed orientation under each equivalent plane or direction. The series takes at each sign the one that lowers the energy most, as if the defect could turn. Each charge is oriented and turned by itself, so the difference of two charges' printed slopes needn't be a level's. The values hold only for the printed form and its copies under the host's symmetry. Any form on an unlike site or along an unlike bond wasn't strained, though it can lie close in energy and have slopes of the other sign.", "notes": ["At the charge -3: In the search this pair lay above its separated parts at every Fermi level, so it isn't bound, and would last only while they can't move.", "By the search it can also take the charge +1 and +2, at which it wasn't strained.", "All the methods share a supercell and k-point that needn't have the host's symmetry. Where an unpaired electron has nearly equal orbitals to choose from, that can pick one or turn the dipole."], "host_crystal": {"space_group": "Ia-3", "a_b_c_Å": {"HSE06": [9.825, 9.825, 9.825], "DD-r²SCAN": [9.799, 9.799, 9.799], "r²SCAN": [9.834, 9.834, 9.834]}, "volume_per_atom_Å3": {"HSE06": 11.85, "DD-r²SCAN": 11.76, "r²SCAN": 11.89}, "bulk_modulus_GPa": {"HSE06": 182, "DD-r²SCAN": 192, "r²SCAN": 182}, "elastic_constants_in_HSE06_GPa": {"C11": 292, "C12": 128, "C44": 95}, "band_gap_eV": {"HSE06": 5.71, "DD-r²SCAN": 6.73, "r²SCAN": 4.44}, "gap_under_pressure_meV_per_GPa": {"HSE06": 8.1, "DD-r²SCAN": 8.1, "r²SCAN": 8.3}, "dipole_to_add_per_unit_charge_for_the_conduction_band_in_HSE06_eV": [1.5, 1.5, 1.5, 0.0, 0.0, 0.0]}, "states": [{"charge": 0, "net_spin_μB": 1, "structure_in_HSE06": {"point_group_within_0.04_Å": "1", "in_words": "One Al has 5 O at 1.81 to 2.03 Å, and lies 0.23 Å from a site of Sc, which in the perfect crystal has 6 neighbours at a mean 2.12 Å. A site of Sc, which in the perfect crystal has 6 neighbours at a mean 2.12 Å, is empty, with 2 O at 1.82 to 1.89 Å and 4 O at 2.30 to 2.39 Å from its middle. The host's other largest moves are O by 0.89 Å, O by 0.72 Å, O by 0.35 Å and O by 0.30 Å. The largest moments, in μB, are 0.48 on O and 0.43 on O.", "nearest_atoms_Å": ["Al -0.11 -1.29 1.12", "O 0.76 -2.11 2.49", "O 1.07 -0.05 0.50", "O -1.62 0.86 -0.76", "O -1.63 1.84 -1.62", "O -1.25 -0.25 2.26", "O -1.60 -2.20 0.32", "O 0.91 -2.56 -0.09", "O 1.28 2.56 -2.64", "O 0.96 -0.44 -2.54", "O 0.96 3.02 0.29"]}, "Bader_charges_and_volumes_in_HSE06": "Al +2.57 e and 3.6 Å³; the perfect host's O -1.43 e and 14.1 Å³; the perfect host's Sc +2.14 e and 8.4 Å³", "elastic_dipole_eV": {"HSE06": [-3.8, -5.9, -4.8, 4.3, 0.5, -0.8], "DD-r²SCAN": [-4.9, -6.9, -5.9, 4.6, 0.6, -0.9], "r²SCAN": [-4.6, -6.6, -5.6, 4.5, 0.6, -0.9]}, "relaxation_volume_Å3": {"HSE06": -4.2, "DD-r²SCAN": -4.9, "r²SCAN": -5.0}, "slopes_of_the_formation_energy": {"meV_per_%_of_biaxial_strain": {"(0 0 1)": {"HSE06": 54, "DD-r²SCAN": 66, "r²SCAN": 62}, "(0 1 0)": {"HSE06": 35, "DD-r²SCAN": 46, "r²SCAN": 43}, "(1 0 0)": {"HSE06": 74, "DD-r²SCAN": 84, "r²SCAN": 81}}, "meV_per_%_of_strain_under_uniaxial_stress": {"[1 1 0]": {"HSE06": 30, "DD-r²SCAN": 37, "r²SCAN": 35}, "[1 -1 0]": {"HSE06": 11, "DD-r²SCAN": 14, "r²SCAN": 12}, "[1 0 -1]": {"HSE06": 20, "DD-r²SCAN": 25, "r²SCAN": 24}, "[1 0 1]": {"HSE06": 6, "DD-r²SCAN": 10, "r²SCAN": 9}, "[0 1 -1]": {"HSE06": 82, "DD-r²SCAN": 89, "r²SCAN": 87}, "[0 1 1]": {"HSE06": -25, "DD-r²SCAN": -24, "r²SCAN": -25}}}}, {"charge": -3, "net_spin_μB": 0, "structure_in_HSE06": {"point_group_within_0.1_Å": "1", "in_words": "One Al has 6 O at 1.82 to 2.16 Å, and lies on a site of Sc, which in the perfect crystal has 6 neighbours at a mean 2.12 Å. A site of Sc, which in the perfect crystal has 6 neighbours at a mean 2.12 Å, is empty, with 6 O at 2.35 to 2.54 Å from its middle. The host's other largest moves are O by 0.42 Å and O by 0.31 Å.", "nearest_atoms_Å": ["Al 0.01 1.39 -1.25", "O 1.07 0.15 -0.44", "O -0.91 0.00 -2.23", "O 1.23 2.07 -2.66", "O -1.23 2.03 0.17", "O -1.33 2.57 -2.35", "O 1.31 2.67 -0.09", "O 1.39 -2.92 0.13", "O 1.56 -0.26 2.64", "O -1.42 0.17 2.38", "O -1.59 -2.52 -0.16", "O -1.15 -2.81 2.83"]}, "Bader_charges_and_volumes_in_HSE06": "Al +2.58 e and 3.6 Å³", "elastic_dipole_eV": {"HSE06": [2.4, 3.2, 3.3, -3.9, 1.5, -2.1], "DD-r²SCAN": [1.8, 2.7, 2.7, -4.2, 1.8, -2.3], "r²SCAN": [1.6, 2.2, 2.3, -3.9, 1.6, -2.1]}, "relaxation_volume_Å3": {"HSE06": 2.6, "DD-r²SCAN": 2.0, "r²SCAN": 1.8}, "relaxation_volume_with_the_Fermi_level_at_the_conduction_band_Å3": {"HSE06": -1.3, "DD-r²SCAN": -1.9, "r²SCAN": -2.2}, "slopes_of_the_formation_energy": {"meV_per_%_of_biaxial_strain": {"(0 0 1)": {"HSE06": -28, "DD-r²SCAN": -21, "r²SCAN": -17}, "(0 1 0)": {"HSE06": -29, "DD-r²SCAN": -22, "r²SCAN": -20}, "(1 0 0)": {"HSE06": -43, "DD-r²SCAN": -37, "r²SCAN": -31}}, "meV_per_%_of_strain_under_uniaxial_stress": {"[1 1 0]": {"HSE06": 15, "DD-r²SCAN": 20, "r²SCAN": 19}, "[1 -1 0]": {"HSE06": -36, "DD-r²SCAN": -36, "r²SCAN": -33}, "[1 0 -1]": {"HSE06": 8, "DD-r²SCAN": 13, "r²SCAN": 12}, "[1 0 1]": {"HSE06": -30, "DD-r²SCAN": -30, "r²SCAN": -27}, "[0 1 -1]": {"HSE06": -65, "DD-r²SCAN": -66, "r²SCAN": -60}, "[0 1 1]": {"HSE06": 32, "DD-r²SCAN": 38, "r²SCAN": 37}}}}], "levels": [{"transition": "(0/-3)", "notes": ["These charges' lowest forms are different centres, on unlike sites, along unlike axes or with their parts exchanged. So this level and its shifts hold only if the defect can move from one to the other."], "above_the_valence_band_eV": {"HSE06": 1.98, "DD-r²SCAN": 2.46, "r²SCAN": 1.15}, "growth_of_its_distance_from_the_valence_band_meV_per_GPa": {"HSE06": 14, "DD-r²SCAN": 14, "r²SCAN": 14}, "growth_of_its_distance_from_the_conduction_band_meV_per_GPa": {"HSE06": -6, "DD-r²SCAN": -6, "r²SCAN": -6}}], "agreement_of_the_methods": "Each of the defect's volumes and slopes has 3 methods. Of the 23 that aren't close to zero, they agree on every sign, and their range is a median 18% of the largest size. They agree on the order of the charges' volumes.", "series_in_HSE06": {"hydrostatic_pressure": {"volume_change_%": [-1.5, 0.0, 1.5], "pressure_GPa": [2.83, 0.0, -2.64], "band_gap_eV": [5.734, 5.712, 5.69], "charge_0": {"change_in_formation_energy_meV": [-84, 0, 62], "mean_distance_from_Al_to_its_5_nearest_O_Å": [1.894, 1.903, 1.913], "mean_distance_from_an_empty_site_of_Sc_to_its_neighbours_Å": [2.159, 2.185, 2.21]}, "charge_-3": {"change_in_formation_energy_meV": [35, 0, -52], "mean_distance_from_Al_to_its_4_nearest_O_Å": [1.921, 1.931, 1.94], "mean_distance_from_an_empty_site_of_Sc_to_its_neighbours_Å": [2.385, 2.412, 2.438]}, "(0/-3)_between_different_centres_above_the_valence_band_eV": [2.018, 1.979, 1.94]}, "biaxial_strain_on_(0 0 1)_unless_another_is_named": {"strain_%": [-2.0, -1.0, 0.0, 1.0, 2.0], "stress_GPa": [-6.55, -3.17, 0.0, 2.97, 5.76], "volume_change_per_unit_strain": 1.13, "band_gap_eV": [5.673, 5.697, 5.712, 5.649, 5.582], "rise_of_the_valence_top_beyond_its_mean_slope_meV": [67, 31, 0, 46, 92], "charge_0": {"plane": ["(1 0 0)", "(1 0 0)", null, "(0 1 0)", "(0 1 0)"], "change_in_formation_energy_meV": [-201, -87, 0, 14, -11], "mean_distance_from_Al_to_its_5_nearest_O_Å": [1.891, 1.897, 1.903, 1.911, 1.918], "mean_distance_from_an_empty_site_of_Sc_to_its_neighbours_Å": [2.171, 2.178, 2.185, 2.211, 2.238]}, "charge_-3": {"plane": ["(0 0 1)", "(0 0 1)", null, "(1 0 0)", "(1 0 0)"], "change_in_formation_energy_meV": [-214, -81, 0, -197, -431], "mean_distance_from_Al_to_its_4_nearest_O_Å": [1.909, 1.919, 1.931, 1.934, 1.926], "mean_distance_from_an_empty_site_of_Sc_to_its_neighbours_Å": [2.374, 2.393, 2.412, 2.434, 2.459]}, "(0/-3)_between_different_centres_above_the_valence_band_eV": [1.974, 1.98, 1.979, 1.908, 1.839]}, "uniaxial_stress_along_[1 1 0]_unless_another_is_named": {"strain_%": [-1.0, 0.0, 1.0], "stress_GPa": [-2.39, 0.0, 2.29], "volume_change_per_unit_strain": 0.43, "band_gap_eV": [5.704, 5.712, 5.688], "rise_of_the_valence_top_beyond_its_mean_slope_meV": [15, 0, 18], "charge_0": {"direction": ["[0 1 -1]", null, "[0 1 1]"], "change_in_formation_energy_meV": [-88, 0, -30], "mean_distance_from_Al_to_its_5_nearest_O_Å": [1.903, 1.903, 1.908], "mean_distance_from_an_empty_site_of_Sc_to_its_neighbours_Å": [2.183, 2.185, 2.189]}, "charge_-3": {"direction": ["[0 1 1]", null, "[0 1 -1]"], "change_in_formation_energy_meV": [-85, 0, -123], "mean_distance_from_Al_to_its_4_nearest_O_Å": [1.929, 1.931, 1.934], "mean_distance_from_an_empty_site_of_Sc_to_its_neighbours_Å": [2.405, 2.412, 2.421]}, "(0/-3)_between_different_centres_above_the_valence_band_eV": [1.979, 1.979, 1.948]}}, "run_times": ["HSE06 relaxation and search for lower states of the perfect supercell, in the DFT code (160 atoms): 33 s on one H200.", "HSE06 relaxation and search for lower states, in the DFT code, 2 runs (159 atoms): 36 to 40 s each on one H100.", "HSE06 relaxations and searches for lower states under strain of the perfect supercell, in the DFT code, 6 runs (160 atoms): 65 to 115 s each on one H200.", "HSE06 relaxations and searches for lower states under strain, in the DFT code, 2 runs (159 atoms): 222 to 233 s each on one H100.", "DD-r²SCAN relaxation and search for lower states of the perfect supercell, in the DFT code (160 atoms): 51 s on one H200.", "DD-r²SCAN relaxation and search for lower states, in the DFT code, 2 runs (159 atoms): 50 to 54 s each on one H100.", "r²SCAN relaxation and search for lower states of the perfect supercell, in the DFT code (160 atoms): 311 s on 8 vCPUs (AMD EPYC).", "r²SCAN relaxation and search for lower states, in the DFT code, 2 runs (159 atoms): 430 to 827 s each on 8 vCPUs (AMD EPYC 9755)."]}